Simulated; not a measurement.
{"reaction": "NbBr5 + SiCl3 → NbBr4 + SiBrCl3", "what": "Abstraction in the gas: SiCl3 takes Br from Nb.", "about": "One reaction of two uncharged molecules in the gas. The first is a precursor for atomic layer or chemical vapour deposition, a fragment of one or the product of its earlier exchanges, and the other a co-reactant, etchant, by-product or radical that it may meet. Such reactions run where doses overlap, and are only analogues of those on a surface. The reaction was listed by rule, so the same pair may react faster in another way, and its molecules may never have been made. Each is taken as a monomer, though some, such as BH3 and many of Al's, dimerise. Formulas show which atoms are joined, and no multiple bonds.", "method": {"program": "PySCF 2.15.1, in Gaussian basis sets with density fitting. Elements beyond Kr have scalar-relativistic core potentials, and lighter ones no relativity.", "search": "The learned potential OrbMol-v2 searched each molecule's shapes, conformers and spins. It sought the path from random guesses with the bonds half made, and by drawing the free molecules together, and followed each saddle down on both sides. Isomers of one complex are taken to interconvert freely.", "structures": "The lowest few forms of each molecule and the lowest path's saddles were relaxed in ωB97X-D3(BJ), in def2-TZVP with def2-SVP on C and H. So were that path's intermediates, and the reactants' complex and the deepest one where the potential binds them by over 34 kJ/mol, in one whole spin. That functional also gave the harmonic vibrations (by finite differences), the dipoles, the Mayer bond orders and the Hirshfeld charges, whose free atoms are spherical, spin-restricted Hartree–Fock ones.", "energies": "Single points on those structures in def2-TZVPD, with no counterpoise correction. ωB97M-V is the main method, and each molecule has the spin that is lowest in it. Open shells are unrestricted, and so is a singlet saddle, pair's complex or molecule with a partly filled d shell, where ωB97X-D3(BJ) finds that lower. Those states were tested for stability only in that functional, from which the others start. The d⁰ molecules of Cr, Ru and Os were tested too, unless a doubt says otherwise, but are taken as open shells only where all four functionals prefer that by 8 kJ/mol or more, since exact exchange favours it. Other singlet molecules are restricted and untested. r²SCAN has no exact exchange, and usually puts barriers too low. Spin–orbit coupling is left out, but for the levels of free O, OH and halogen atoms, which are from separate first-order PBE0 runs in our DFT code.", "CCSD(T)": "On restricted Hartree–Fock orbitals with a frozen core, in def2-TZVPP, plus MP2's change on going to def2-QZVPP. It isn't extrapolated to a complete basis. Transition metals' outer s and p shells, and the d shells of Ga to Br and In to I, are correlated in these valence bases with no counterpoise correction, which overbinds their saddles and complexes (by up to 26 kJ/mol, or 39%, in a few tests in MP2).", "thermal_terms": "Ideal gases at 1 bar, of rigid rotors with unscaled harmonic vibrations, each in one conformer. The entropy of modes under about 100 cm⁻¹ is damped by Grimme's formula. All the methods share these terms.", "rates": "Transition-state theory from the free reactants over each saddle, with Eckart's tunnelling. That is in series with their meeting, as hard spheres 5 Å across, and with the products' parting, by detailed balance with such a meeting (or for a single product, with its falling apart at kT/h). They're forward rates, in the limit of high pressure, with any complex in a steady state. An error of 10 kJ/mol changes one eightfold at 300 °C. The shared entropies' error can be tenfold too, and isn't in the spread."}, "known_errors": ["Against measurements on small molecules, ωB97M-V missed three of our five marks. Its reaction enthalpies are off by 7 kJ/mol on average (8%) in 27 cases with no transition metal, which passed, and by 20 (24%) in 14 with one, which missed. Its 16 rates of abstraction are off threefold on average, which passed. Its 12 other rates are off twentyfold, and their changes between like cases by 106%, which missed. The worst are its only two of transition metals: Ti(NMe2)4 with NH3 is ten million times too slow, for no known reason, and Fe(CO)4 with H2, which changes spin, 20,000 times too fast. Its 20 activation energies are off by 7 kJ/mol (42%), which missed. In that order CCSD(T), which lacks that Ti case, is off by 6%, 16%, elevenfold, eightfold and 21%. Four more cases have no calculated rate. Nearly all the rates are of silanes and germanes, and none is of Mo, W, Ru, Rh or Ir, nor of an exchange between centres, a silylation, an addition to an oxo or a transfer of O.", "In 47 random cases with a rate, most of them small, a separate search from other random starts gave one over ten times higher in 1 (2%), by 300,000 times, and over ten times lower in 2.", "DFT refines only the potential's lowest saddle for a stage, unless that fails. "], "molecules": {"NbBr5": {"spin": "singlet", "reacting_bonds": ["Nb–Br 2.45 Å, order 1.16"], "charges_e": ["Nb +0.61"], "dipole_D": 0.01, "symmetry_number": 6}, "SiCl3": {"spin": "doublet", "dipole_D": 0.59, "symmetry_number": 3}, "NbBr4": {"spin": "doublet", "charges_e": ["Nb +0.55"], "dipole_D": 0.0, "symmetry_number": 4}, "SiBrCl3": {"spin": "singlet", "reacting_bonds": ["Si–Br 2.18 Å, order 1.25"], "charges_e": ["Si +0.32"], "dipole_D": 0.09, "symmetry_number": 3}}, "reaction_enthalpy_at_298_K_kJ_mol": {"ωB97M-V": -204.6, "PW6B95-D3(BJ)": -166.1, "PBE0-D3(BJ)": -165.6, "r²SCAN-D4": -141.5, "CCSD(T)": -177.9, "range": "63.1 kJ/mol, 37% of their mean size", "signs": "agree"}, "of_which_zero_point_kJ_mol": 1.8, "reaction_entropy_at_298_K_J_mol_K": 5.7, "ωB97M-V_reaction_free_energy_at_1_bar_kJ_mol": {"100 °C": -206.4, "200 °C": -206.5, "300 °C": -206.5, "400 °C": -206.4}, "paths": [{"whole_spin": "doublet", "tries": 80, "path": "The lowest found. A lower one may exist.", "stages": [{"no_barrier": "On the potential the free reactants can fall together into the products' complex with no barrier. ωB97X-D3(BJ) single points at 20 places on that approach, from +2 to -213 kJ/mol over those molecules in their lowest spins, show none over 4 kJ/mol, though one between two of them wouldn't show, and that functional and basis tend to bind more than ωB97M-V does."}], "lowest_complexes_found": [{"what": "the products' complex", "enthalpy_over_the_free_reactants_at_298_K_kJ_mol": {"ωB97M-V": -191.0, "PW6B95-D3(BJ)": -160.4, "PBE0-D3(BJ)": -151.8, "r²SCAN-D4": -116.7, "range": "74.3 kJ/mol, 48% of their mean size", "signs": "agree"}, "entropy_at_298_K_J_mol_K": -159.4, "parting": ["Nb–Br 2.93 Å, order 0.30"], "forming": ["Si–Br 2.21 Å, order 1.09"], "other_bonds_between_the_two": ["Nb–Cl 3.00 Å, order 0.22"], "charge_on_the_first_reactants_atoms_e": -0.21, "spin_on_them": 0.98}]}], "rates": {"no_saddle": "The methods enter only by the reaction's free energy, so their agreement says nothing of the rate's error.", "°C": [100, 200, 300, 400], "log10_rate_constant_cm3_per_molecule_and_s": {"hard spheres": [-9.7, -9.6, -9.6, -9.5]}, "ωB97M-V_log10_chance_per_collision": [0.0, 0.0, 0.0, 0.0], "ωB97M-V_limited_at_300_°C_by": "the reactants' meeting, so this is only a ceiling, and the need to line up can make the real rate far lower"}, "run_times": ["search over shapes, conformers and spins, with the learned potential OrbMol-v2, 4 runs (4 to 6 atoms): 13 to 20 s each on 4 vCPUs (AMD EPYC).", "ωB97X-D3(BJ) relaxations and vibrations, and single points in four functionals, in PySCF, 2 runs (5 to 6 atoms): 165 to 955 s each on 8 vCPUs (AMD EPYC).", "ωB97X-D3(BJ) relaxations and vibrations, and single points in four functionals, in PySCF (4 atoms): 217 s on 4 vCPUs (AMD EPYC).", "ωB97X-D3(BJ) relaxations and vibrations, and single points in four functionals, in PySCF (5 atoms): 1,757 s on 16 vCPUs (AMD EPYC).", "search for a reaction's path, with the learned potential OrbMol-v2 (10 atoms): 158 s on 16 vCPUs (AMD EPYC).", "ωB97X-D3(BJ) single points along a path, in PySCF (10 atoms): 6,955 s on 32 vCPUs (AMD EPYC).", "ωB97X-D3(BJ) relaxation of a complex, its vibrations, and single points in four functionals, in PySCF (10 atoms): 9,950 s on 32 vCPUs (AMD EPYC).", "CCSD(T) in a triple-zeta basis, and MP2 in that and a quadruple-zeta one, in PySCF, 2 runs (5 to 6 atoms): 1,318 to 3,024 s each on 32 vCPUs (AMD EPYC, Intel Xeon).", "CCSD(T) in a triple-zeta basis, and MP2 in that and a quadruple-zeta one, in PySCF, 2 runs (4 to 5 atoms): 267 to 302 s each on 8 vCPUs (AMD EPYC)."]}